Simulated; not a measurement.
{"series": "Adsorption of the compounds MH4 on bare MgO(100)", "what_changes": "the central atom M", "about": "These values are gathered from the members' own records, and the series may have further members that aren't given here. A pair of members is compared in the methods that have both. The methods disagree on it if two put it in opposite orders, each by more than any stated margin, and it's otherwise too close to tell if one is within that margin. Signs are counted likewise. A percentage is null where the mean size is within the margin. Agreement between methods doesn't show that they're right.", "quantities": [{"quantity": "adsorption energy, in eV", "methods_and_checks": ["Plane-wave PAW DFT, with one adsorbate in a periodic slab's cell. A learned potential proposed the poses, r²SCAN+rVV10 relaxed the best, and the other functionals took its lowest structure, which they relaxed again on metals and left as it was elsewhere, so another form may be lower in them. Each value is for the lowest structure found in which the adsorbate stays whole, counted from the clean slab and the free adsorbate, and is negative for binding. A member that reacted in every start, or in effect in its lowest structure, is missing. Reactions weren't searched for and no barrier was calculated, so a member with no remark on a lower product may be only metastable too. Members can also differ in their cell, as each one's coverage shows, and unlike surfaces in their slab's thickness and in how fully they're ended."], "members": [{"member": "CH4", "note": "0.7 per nm²; no bond to the surface", "r²SCAN+rVV10": -0.18, "rev-vdW-DF2": -0.12, "RPBE-D3": -0.23, "HSE06-D3": -0.24, "ωB97M-V": -0.18}, {"member": "SiH4", "note": "0.7 per nm²; no bond to the surface; its class is unchecked against measurements", "r²SCAN+rVV10": -0.34, "rev-vdW-DF2": -0.25, "RPBE-D3": -0.45, "HSE06-D3": -0.48, "ωB97M-V": -0.35}, {"member": "GeH4", "note": "0.7 per nm²; no bond to the surface; its class is unchecked against measurements", "r²SCAN+rVV10": -0.3, "rev-vdW-DF2": -0.22, "RPBE-D3": -0.43, "HSE06-D3": -0.45, "ωB97M-V": -0.32}], "agreement": {"margin": 0.05, "all methods": {"on_each_member's_sign": {"agree": 3, "disagree": 0}, "on_each_pair's_order": {"agree": 2, "disagree": 0, "too_close_to_tell": 1}}, "rev-vdW-DF2 against r²SCAN+rVV10": {"on_each_member's_sign": {"agree": 3, "disagree": 0}, "on_each_pair's_order": {"agree": 2, "disagree": 0, "too_close_to_tell": 1}, "mean_difference": 0.0767, "mean_absolute_difference_as_percent_of_the_mean_size": 28.0, "mean_absolute_difference_in_changes_between_members_as_percent_of_their_mean_size": 18.8}, "RPBE-D3 against r²SCAN+rVV10": {"on_each_member's_sign": {"agree": 3, "disagree": 0}, "on_each_pair's_order": {"agree": 2, "disagree": 0, "too_close_to_tell": 1}, "mean_difference": -0.0967, "mean_absolute_difference_as_percent_of_the_mean_size": 35.4, "mean_absolute_difference_in_changes_between_members_as_percent_of_their_mean_size": 50.0}, "HSE06-D3 against r²SCAN+rVV10": {"on_each_member's_sign": {"agree": 3, "disagree": 0}, "on_each_pair's_order": {"agree": 2, "disagree": 0, "too_close_to_tell": 1}, "mean_difference": -0.117, "mean_absolute_difference_as_percent_of_the_mean_size": 42.7, "mean_absolute_difference_in_changes_between_members_as_percent_of_their_mean_size": 56.3}, "ωB97M-V against r²SCAN+rVV10": {"on_each_member's_sign": {"agree": 3, "disagree": 0}, "on_each_pair's_order": {"agree": 2, "disagree": 0, "too_close_to_tell": 1}, "mean_difference": -0.01, "mean_absolute_difference_as_percent_of_the_mean_size": 3.7, "mean_absolute_difference_in_changes_between_members_as_percent_of_their_mean_size": 12.5}}}]}